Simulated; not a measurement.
{"material": "P6₃/mmc WS₂(0001) on P-4m2 AlInAs₂(112) [zincblende (110)]", "family": "junctions of semiconductors and insulators", "design": {"substrate": "AlInAs2", "film": "WS2", "fit": 1}, "method": "One abrupt interface between two stoichiometric slabs in vacuum, at 0 K, with the film strained to the substrate. Indices are on the axes of each space group's standard setting. Each crystal was relaxed beforehand in r²SCAN+rVV10 in VASP. The learned potential PET-MAD ranked its faces and endings, and with D3 chose the arrangement, and but for magnetic metals and some other magnets set the film's thinning and inner displacements and each slab's far face, which DFT holds as they are. r²SCAN+rVV10 in our DFT code (PAW, 480 eV, dipole correction) relaxed up to 6 Å on each side of the interface, and the same atoms of each slab alone, for up to three pairs of endings. The values are those of the pair with the highest work of separation less the cost of its two cuts, which is the potential's less what the bare slabs gain in DFT. Band edges are those of the unstrained bulk crystals in HSE06, plus any spin–orbit shift from r²SCAN in VASP, lined up by the atoms' potentials in each slab's middle, and followed to the interface along any field there.", "check_against_measurements": {"summary": "The valence offsets were compared with published measurements on 103 pairs, whatever face was measured, and the conduction offsets on 40, many of them derived from measured gaps. They were 0.91 and 0.93 eV off (root mean square). Half of the valence offsets were within 0.38 eV, but 19 missed by over 1 eV, and the worst by 3.9 eV. Sorted afterwards, those with a face that is said to be made neutral by a partly filled plane, or with a warning of a field, did no better than predicting no change, and those with a gap of over 6 eV were about 1.2 eV off. The work and the dipole are unchecked. About a fifth of the library was added after this comparison: most of its magnets, ordered alloys and semimetals, every crystal of over 24 atoms, and those with Pr, Nd or a noble gas.", "properties": {"valence offset": {"bar": "missed, with a mean error in a change of 0.92 eV, against a bar of 0.35 and 1.76 for predicting no change", "least_change_taken_as_resolved": "0.95 eV"}, "conduction offset": {"bar": "missed, with a mean error in a change of 0.70 eV, against a bar of 0.35 and 1.42 for predicting no change", "least_change_taken_as_resolved": "0.95 eV"}}}, "warnings": ["AlInAs₂ is a small ordered cell, which stands for a crystal whose mixed atoms are usually disordered. Its gap and band edges may differ from a random one's by a few tenths of an eV.", "Nothing tests how far the two crystals would react in time, or whether this interface could be grown. Other faces, endings or oxygen contents can give very different values."], "substrate": {"formula": "AlInAs2", "space_group": "P-4m2", "lattice_lengths_A": [4.14, 4.14, 5.898], "face": "(112)", "cells_in_the_ending": 1, "outer_planes_before_relaxing": "AlInAs₂, AlInAs₂ at 2.2 Å", "on_the_relaxed_bare_face": "each element's outermost atom lies at a depth of 0.0 Å for As, 0.7 Å for In and 0.8 Å for Al", "hse06_gap_eV": 1.4, "r2scan_rvv10_gap_without_spin_orbit_coupling_eV": 1.22, "spin_orbit_coupling_included": true, "bare_ionisation_energy_eV": 5.35, "bare_electron_affinity_eV": 3.95}, "film": {"formula": "WS2", "space_group": "P6_3/mmc", "lattice_lengths_A": [3.167, 3.167, 12.419], "face": "(0001)", "cells_in_the_ending": 1, "outer_planes_before_relaxing": "S, W at 1.6 Å", "on_the_relaxed_bare_face": "each element's outermost atom lies at a depth of 0.0 Å for S and 1.6 Å for W", "note": "The lattice lengths are the unstrained crystal's, and the bare levels the strained film's.", "hse06_gap_eV": 1.5, "r2scan_rvv10_gap_without_spin_orbit_coupling_eV": 1.11, "spin_orbit_coupling_included": true, "bare_ionisation_energy_eV": 5.5, "bare_electron_affinity_eV": 3.99}, "fit": "11 cells of WS₂(0001) on 2 of AlInAs₂(112), with [5-4-10] along [11-1], in 97.3 Å² and 220 atoms; the film is strained by +4.1% and −2.2% in the plane and +0.2% along its normal", "values": {"valence_offset_eV": -0.11, "conduction_offset_eV": -0.01, "work_of_separation_J_per_m2": 0.24, "shortest_distance_across_A": 3.18, "interface_dipole_eV": 0.03, "alignment": "between types I and II, as the two conduction edges are nearly level"}, "standard_errors": {}, "definitions": {"valence_offset_eV": "The film's valence edge less the substrate's.", "conduction_offset_eV": "The film's conduction edge less the substrate's.", "work_of_separation_J_per_m2": "The energy to part the interface into two relaxed slabs, with the film still strained.", "shortest_distance_across_A": "The shortest distance between an atom of the substrate and one of the film.", "interface_dipole_eV": "How far joining raises the film's levels against the substrate's, from where a common vacuum level puts them."}, "search": ["the learned potential PET-MAD, with D3's dispersion, relaxed 32 placings, and has a work of separation of 0.25 J/m² for this one", "AlInAs₂ ends, before relaxing and in one cell of its face, in AlInAs₂, AlInAs₂ at 2.2 Å", "WS₂ ends, before relaxing and in one cell of its face, in S, W at 1.6 Å", "AlInAs₂'s indices are on its ordered cell's axes, and its (112) is the (110) face of its parent zincblende"], "other_endings": [], "bonding": "shortest distance across 3.18 Å (S–As, the film's atom first); contacts within 1.17 times their covalent radii and 0.7 Å of both atoms' shortest: none", "structure": {"cell_A": [[0.0, 8.311, 0.0], [-11.709, 0.0, 0.0], [0.0, 0.0, 60.48]], "symbols": "As In Al As As In Al As As In Al As As In Al As As In Al As As In Al As As In Al As As In Al As As In Al As As In Al As As In Al As As In Al As As In Al As As In Al As As In Al As As In Al As As In Al As As In Al As As In Al As As In Al As As In Al As As In Al As S W S S W S S W S S W S S W S S W S S W S S W S S W S S W S S W S S W S S W S S W S S W S S W S S W S S W S S W S S W S S W S S W S S W S S W S S W S S W S S W S S W S S W S S W S S W S S W S S W S S W S S W S S W S S W S S W S S W S S W S S W S S W S S W S S W S", "substrate_atoms": 88, "positions_from_the_learned_potential_A": [[-1.55, 1.82, 7.2], [-6.28, 4.05, 7.96], [-0.43, 8.14, 8.0], [-1.75, 6.2, 7.37], [-4.4, 8.08, 9.52], [-2.91, 1.93, 9.48], [-2.93, 6.1, 9.53], [-4.37, 4.1, 9.72], [-1.48, 6.02, 11.56], [-5.88, 8.2, 11.7], [-5.87, 4.03, 11.69], [-1.5, 2.05, 11.73], [-4.39, 3.96, 13.66], [-2.93, 6.12, 13.75], [-2.93, 1.97, 13.75], [-4.39, 8.29, 13.84], [-1.46, 1.9, 15.73], [-0.0, 4.06, 15.82], [-5.85, 8.22, 15.82], [-1.46, 6.23, 15.91], [-4.39, 8.14, 17.81], [-2.93, 2.0, 17.9], [-2.93, 6.16, 17.9], [-4.39, 4.17, 17.99], [-1.46, 6.08, 19.89], [-5.85, 8.25, 19.98], [-0.0, 4.09, 19.98], [-1.46, 2.11, 20.07], [-4.39, 4.02, 21.97], [-2.93, 6.19, 22.06], [-2.93, 2.03, 22.06], [-4.39, 0.04, 22.15], [-1.5, 1.95, 24.07], [-5.86, 4.13, 24.12], [-5.85, 8.29, 24.13], [-1.49, 6.29, 24.24], [-4.39, 8.21, 26.15], [-2.9, 2.06, 26.33], [-2.91, 6.22, 26.29], [-4.38, 4.23, 26.31], [-1.69, 6.13, 28.42], [-6.27, 8.27, 27.96], [-6.27, 4.17, 27.83], [-1.52, 2.21, 28.58], [-7.4, 1.82, 7.2], [-0.42, 4.05, 7.96], [-6.29, 8.14, 8.0], [-7.6, 6.2, 7.37], [-10.25, 8.08, 9.52], [-8.76, 1.93, 9.48], [-8.78, 6.1, 9.53], [-10.23, 4.1, 9.72], [-7.33, 6.02, 11.56], [-0.02, 8.2, 11.7], [-0.01, 4.03, 11.69], [-7.36, 2.05, 11.73], [-10.25, 3.96, 13.66], [-8.78, 6.12, 13.75], [-8.78, 1.97, 13.75], [-10.25, 8.29, 13.84], [-7.32, 1.9, 15.73], [-5.85, 4.06, 15.82], [0.0, 8.22, 15.82], [-7.32, 6.23, 15.91], [-10.25, 8.14, 17.81], [-8.78, 2.0, 17.9], [-8.78, 6.16, 17.9], [-10.25, 4.17, 17.99], [-7.32, 6.08, 19.89], [0.0, 8.25, 19.98], [-5.85, 4.09, 19.98], [-7.32, 2.11, 20.07], [-10.25, 4.02, 21.97], [-8.78, 6.19, 22.06], [-8.78, 2.03, 22.06], [-10.25, 0.04, 22.15], [-7.33, 1.96, 24.04], [-0.03, 4.12, 24.11], [-0.02, 8.28, 24.11], [-7.32, 6.3, 24.23], [-10.22, 8.21, 26.08], [-8.73, 2.07, 26.27], [-8.76, 6.22, 26.25], [-10.22, 4.23, 26.26], [-7.62, 6.09, 28.42], [-0.36, 8.3, 27.9], [-0.37, 4.2, 27.8], [-7.46, 2.19, 28.57], [-9.48, 6.12, 53.28], [-8.06, 7.37, 51.73], [-9.48, 6.13, 50.18], [-8.08, 7.35, 47.11], [-9.49, 6.11, 45.56], [-8.08, 7.35, 44.0], [-9.49, 6.11, 40.89], [-8.07, 7.35, 39.34], [-9.49, 6.11, 37.78], [-8.09, 7.31, 34.72], [-9.5, 6.07, 33.16], [-8.09, 7.33, 31.62], [-11.61, 0.08, 53.28], [-10.19, 1.32, 51.73], [-11.61, 0.08, 50.18], [-10.21, 1.31, 47.11], [-11.62, 0.07, 45.56], [-10.21, 1.31, 44.0], [-11.62, 0.06, 40.89], [-10.2, 1.31, 39.34], [-11.62, 0.06, 37.78], [-10.23, 1.27, 34.72], [-11.63, 0.03, 33.16], [-10.21, 1.27, 31.6], [-10.54, 3.1, 53.28], [-9.13, 4.35, 51.73], [-10.54, 3.1, 50.18], [-9.14, 4.33, 47.11], [-10.56, 3.09, 45.56], [-9.14, 4.33, 44.0], [-10.55, 3.08, 40.89], [-9.14, 4.33, 39.34], [-10.55, 3.08, 37.78], [-9.16, 4.29, 34.72], [-10.57, 3.05, 33.16], [-9.15, 4.29, 31.6], [-3.09, 7.63, 53.28], [-1.68, 0.57, 51.73], [-3.09, 7.64, 50.18], [-1.69, 0.55, 47.11], [-3.11, 7.62, 45.56], [-1.69, 0.55, 44.0], [-3.1, 7.62, 40.89], [-1.68, 0.55, 39.34], [-3.1, 7.62, 37.78], [-1.7, 0.51, 34.72], [-3.12, 7.57, 33.17], [-1.71, 0.51, 31.61], [-2.03, 2.34, 53.28], [-0.61, 3.59, 51.73], [-2.03, 2.35, 50.18], [-0.63, 3.58, 47.11], [-2.04, 2.33, 45.56], [-0.63, 3.58, 44.0], [-2.04, 2.33, 40.89], [-0.62, 3.57, 39.34], [-2.04, 2.33, 37.78], [-0.64, 3.54, 34.71], [-2.05, 2.29, 33.16], [-0.64, 3.54, 31.61], [-0.96, 5.37, 53.28], [-11.26, 6.61, 51.73], [-0.96, 5.37, 50.18], [-11.27, 6.6, 47.11], [-0.98, 5.35, 45.56], [-11.27, 6.6, 44.0], [-0.97, 5.35, 40.89], [-11.26, 6.6, 39.34], [-0.97, 5.35, 37.78], [-11.28, 6.56, 34.71], [-0.99, 5.32, 33.16], [-11.28, 6.56, 31.6], [-6.29, 6.88, 53.28], [-4.87, 8.12, 51.73], [-6.29, 6.88, 50.18], [-4.88, 8.11, 47.11], [-6.3, 6.87, 45.56], [-4.88, 8.11, 44.0], [-6.29, 6.86, 40.89], [-4.88, 8.11, 39.34], [-6.29, 6.86, 37.78], [-4.9, 8.06, 34.72], [-6.31, 6.82, 33.16], [-4.9, 8.07, 31.6], [-5.22, 1.59, 53.28], [-3.81, 2.83, 51.73], [-5.22, 1.59, 50.18], [-3.82, 2.82, 47.11], [-5.24, 1.58, 45.56], [-3.82, 2.82, 44.0], [-5.23, 1.57, 40.89], [-3.81, 2.82, 39.34], [-5.23, 1.57, 37.78], [-3.82, 2.78, 34.73], [-5.24, 1.54, 33.18], [-3.83, 2.78, 31.61], [-4.16, 4.61, 53.28], [-2.74, 5.86, 51.73], [-4.16, 4.62, 50.18], [-2.76, 5.84, 47.11], [-4.17, 4.6, 45.56], [-2.76, 5.84, 44.0], [-4.17, 4.6, 40.89], [-2.75, 5.84, 39.34], [-4.16, 4.6, 37.78], [-2.77, 5.8, 34.73], [-4.19, 4.55, 33.18], [-2.78, 5.79, 31.62], [-8.41, 0.83, 53.28], [-7.0, 2.08, 51.73], [-8.41, 0.84, 50.18], [-7.01, 2.07, 47.11], [-8.43, 0.82, 45.56], [-7.01, 2.07, 44.0], [-8.42, 0.82, 40.89], [-7.01, 2.06, 39.34], [-8.42, 0.82, 37.78], [-7.02, 2.03, 34.73], [-8.44, 0.78, 33.18], [-7.01, 2.02, 31.65], [-7.35, 3.86, 53.28], [-5.94, 5.1, 51.73], [-7.35, 3.86, 50.18], [-5.95, 5.09, 47.11], [-7.36, 3.84, 45.56], [-5.95, 5.09, 44.0], [-7.36, 3.84, 40.89], [-5.94, 5.08, 39.34], [-7.36, 3.84, 37.78], [-5.96, 5.05, 34.72], [-7.38, 3.81, 33.17], [-5.96, 5.04, 31.61]], "relaxed_positions_A": [[-1.55, 1.82, 7.2], [-6.28, 4.05, 7.96], [-0.43, 8.14, 8.0], [-1.75, 6.2, 7.37], [-4.4, 8.08, 9.52], [-2.91, 1.93, 9.48], [-2.93, 6.1, 9.53], [-4.37, 4.1, 9.72], [-1.48, 6.02, 11.56], [-5.88, 8.2, 11.7], [-5.87, 4.03, 11.69], [-1.5, 2.05, 11.73], [-4.39, 3.96, 13.66], [-2.93, 6.12, 13.75], [-2.93, 1.97, 13.75], [-4.39, 8.29, 13.84], [-1.46, 1.9, 15.73], [0.0, 4.06, 15.82], [-5.85, 8.22, 15.82], [-1.46, 6.23, 15.91], [-4.39, 8.14, 17.81], [-2.93, 2.0, 17.9], [-2.93, 6.16, 17.9], [-4.39, 4.17, 17.99], [-1.46, 6.08, 19.89], [-5.85, 8.25, 19.98], [0.0, 4.09, 19.98], [-1.46, 2.11, 20.07], [-4.39, 4.02, 21.97], [-2.93, 6.19, 22.06], [-2.93, 2.03, 22.06], [-4.39, 0.04, 22.15], [-1.51, 1.94, 24.07], [-5.86, 4.12, 24.11], [-5.85, 8.28, 24.12], [-1.48, 6.3, 24.23], [-4.39, 8.2, 26.14], [-2.91, 2.04, 26.32], [-2.91, 6.22, 26.27], [-4.37, 4.23, 26.29], [-1.71, 6.11, 28.42], [-6.28, 8.26, 27.94], [-6.28, 4.17, 27.77], [-1.52, 2.21, 28.57], [-7.4, 1.82, 7.2], [-0.42, 4.05, 7.96], [-6.29, 8.14, 8.0], [-7.6, 6.2, 7.37], [-10.25, 8.08, 9.52], [-8.76, 1.93, 9.48], [-8.78, 6.1, 9.53], [-10.23, 4.1, 9.72], [-7.33, 6.02, 11.56], [-0.02, 8.2, 11.7], [-0.01, 4.03, 11.69], [-7.36, 2.05, 11.73], [-10.25, 3.96, 13.66], [-8.78, 6.12, 13.75], [-8.78, 1.97, 13.75], [-10.25, 8.29, 13.84], [-7.32, 1.9, 15.73], [-5.85, 4.06, 15.82], [0.0, 8.22, 15.82], [-7.32, 6.23, 15.91], [-10.25, 8.14, 17.81], [-8.78, 2.0, 17.9], [-8.78, 6.16, 17.9], [-10.25, 4.17, 17.99], [-7.32, 6.08, 19.89], [0.0, 8.25, 19.98], [-5.85, 4.09, 19.98], [-7.32, 2.11, 20.07], [-10.25, 4.02, 21.97], [-8.78, 6.19, 22.06], [-8.78, 2.03, 22.06], [-10.25, 0.04, 22.15], [-7.33, 1.95, 24.05], [-0.03, 4.11, 24.1], [-0.01, 8.28, 24.11], [-7.32, 6.3, 24.22], [-10.23, 8.2, 26.09], [-8.76, 2.06, 26.26], [-8.76, 6.22, 26.25], [-10.22, 4.23, 26.25], [-7.62, 6.08, 28.43], [-0.38, 8.29, 27.89], [-0.39, 4.19, 27.77], [-7.45, 2.19, 28.53], [-9.47, 6.12, 53.36], [-8.06, 7.37, 51.8], [-9.47, 6.13, 50.25], [-8.07, 7.36, 47.19], [-9.49, 6.11, 45.63], [-8.07, 7.36, 44.08], [-9.48, 6.11, 40.97], [-8.07, 7.35, 39.41], [-9.48, 6.11, 37.86], [-8.09, 7.31, 34.75], [-9.5, 6.07, 33.19], [-8.09, 7.33, 31.64], [-11.6, 0.08, 53.36], [-10.19, 1.33, 51.8], [-11.6, 0.08, 50.25], [-10.2, 1.31, 47.19], [-11.62, 0.07, 45.63], [-10.2, 1.31, 44.08], [-11.61, 0.06, 40.97], [-10.19, 1.31, 39.41], [-11.61, 0.06, 37.86], [-10.23, 1.27, 34.74], [-11.63, 0.03, 33.18], [-10.21, 1.27, 31.63], [-10.54, 3.1, 53.36], [-9.12, 4.35, 51.8], [-10.54, 3.11, 50.25], [-9.14, 4.33, 47.19], [-10.55, 3.09, 45.63], [-9.14, 4.33, 44.08], [-10.55, 3.09, 40.97], [-9.13, 4.33, 39.41], [-10.55, 3.09, 37.86], [-9.16, 4.29, 34.74], [-10.57, 3.05, 33.19], [-9.15, 4.29, 31.63], [-3.09, 7.64, 53.36], [-1.67, 0.57, 51.8], [-3.09, 7.64, 50.25], [-1.68, 0.56, 47.19], [-3.1, 7.62, 45.63], [-1.69, 0.56, 44.08], [-3.1, 7.62, 40.97], [-1.68, 0.55, 39.41], [-3.09, 7.62, 37.86], [-1.7, 0.51, 34.74], [-3.12, 7.58, 33.19], [-1.71, 0.51, 31.64], [-2.02, 2.35, 53.36], [-0.61, 3.59, 51.8], [-2.02, 2.35, 50.25], [-0.62, 3.58, 47.19], [-2.04, 2.33, 45.63], [-0.62, 3.58, 44.08], [-2.03, 2.33, 40.97], [-0.61, 3.58, 39.41], [-2.03, 2.33, 37.86], [-0.64, 3.54, 34.74], [-2.05, 2.29, 33.18], [-0.64, 3.54, 31.64], [-0.96, 5.37, 53.36], [-11.25, 6.61, 51.8], [-0.96, 5.37, 50.25], [-11.26, 6.6, 47.19], [-0.97, 5.36, 45.63], [-11.27, 6.6, 44.08], [-0.97, 5.35, 40.97], [-11.26, 6.6, 39.41], [-0.97, 5.35, 37.86], [-11.28, 6.56, 34.74], [-0.99, 5.32, 33.19], [-11.28, 6.56, 31.63], [-6.28, 6.88, 53.36], [-4.86, 8.13, 51.8], [-6.28, 6.88, 50.25], [-4.88, 8.11, 47.19], [-6.29, 6.87, 45.63], [-4.88, 8.11, 44.08], [-6.29, 6.86, 40.97], [-4.87, 8.11, 39.41], [-6.29, 6.86, 37.86], [-4.9, 8.06, 34.75], [-6.32, 6.83, 33.19], [-4.9, 8.07, 31.63], [-5.22, 1.59, 53.36], [-3.8, 2.84, 51.8], [-5.22, 1.6, 50.25], [-3.81, 2.82, 47.19], [-5.23, 1.58, 45.63], [-3.81, 2.82, 44.08], [-5.22, 1.58, 40.97], [-3.81, 2.82, 39.41], [-5.22, 1.58, 37.86], [-3.82, 2.78, 34.75], [-5.24, 1.54, 33.21], [-3.84, 2.78, 31.64], [-4.15, 4.61, 53.36], [-2.74, 5.86, 51.8], [-4.15, 4.62, 50.25], [-2.75, 5.85, 47.19], [-4.17, 4.6, 45.63], [-2.75, 5.84, 44.08], [-4.16, 4.6, 40.97], [-2.74, 5.84, 39.41], [-4.16, 4.6, 37.86], [-2.76, 5.8, 34.75], [-4.18, 4.56, 33.2], [-2.78, 5.79, 31.65], [-8.41, 0.84, 53.36], [-6.99, 2.08, 51.8], [-8.41, 0.84, 50.25], [-7.01, 2.07, 47.19], [-8.42, 0.82, 45.63], [-7.01, 2.07, 44.08], [-8.42, 0.82, 40.97], [-7.0, 2.06, 39.41], [-8.42, 0.82, 37.86], [-7.02, 2.03, 34.76], [-8.44, 0.79, 33.21], [-7.02, 2.02, 31.68], [-7.34, 3.86, 53.36], [-5.93, 5.1, 51.8], [-7.34, 3.86, 50.25], [-5.94, 5.09, 47.19], [-7.36, 3.85, 45.63], [-5.94, 5.09, 44.08], [-7.35, 3.84, 40.97], [-5.94, 5.09, 39.41], [-7.35, 3.84, 37.86], [-5.96, 5.05, 34.75], [-7.38, 3.81, 33.2], [-5.96, 5.04, 31.64]], "largest_force_eV_per_A": 0.03}, "run_times": ["structure search with the learned potential PET-MAD and D3 (220 atoms): 344 s on 16 vCPUs (AMD EPYC).", "r²SCAN+rVV10 potentials and edges of a bulk crystal in our DFT code, 2 runs (4 to 6 atoms): 4 to 7 s each on 16 vCPUs (AMD EPYC).", "HSE06 band edges of a bulk crystal in our DFT code, 2 runs (4 to 6 atoms): 7 to 10 s each on 16 vCPUs (AMD EPYC).", "r²SCAN+rVV10 relaxation of a slab in our DFT code, 3 runs (88 to 220 atoms): 97 to 444 s each on 16 vCPUs (AMD EPYC, Intel Xeon).", "r²SCAN+rVV10 single point of a slab in our DFT code, 3 runs (88 to 220 atoms): 62 to 469 s each on 16 vCPUs (AMD EPYC, Intel Xeon)."]}